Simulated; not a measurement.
{"formula": "BaS2O7", "space_group": "P-1", "property": "infrared spectrum", "method": {"name": "r²SCAN, from the harmonic vibrations at Γ and the Born charges", "program": "dft", "known_error": "In our tests of r²SCAN on 200 measured infrared and Raman lines of 41 crystals, half of the frequencies were within 1.6% and nine in ten within 7%, soft ones worst, but no intensity was compared with a measurement."}, "notes": ["By symmetry, the optical modes are 27Ag, seen in Raman spectra alone; and 30Au, seen in infrared spectra alone.", "Only a few kinds of bond are examined in naming a mode's motion, so it may also stretch others.", "The lines are at their harmonic, transverse frequencies. Stability away from Γ wasn't calculated. Intensities are areas, averaged over directions and for a mole of the formula as it's written. A relative one has the largest as 100, and is null where symmetry forbids the line. Only the main shares of the kinetic energy are given.", "The remaining notes are on the crystal's structure and ground state.", "The gap in r²SCAN is typically 20 to 30% too narrow, by our tests."], "caution": "The crystal's structure or ground state is in some doubt; see the notes after the results.", "structure": {"cell": {"a": 5.202, "b": 8.038, "c": 10.257, "alpha": 99.65, "beta": 103.44, "gamma": 108.95}, "sites": [["Ba", "1a", 0, 0, 0], ["Ba", "1h", 0.5, 0.5, 0.5], ["S", "2i", -0.007, 0.6942, 0.2783], ["S", "2i", 0.1703, 0.6917, 0.7803], ["O", "2i", 0.0018, 0.8039, 0.18], ["O", "2i", 0.195, 0.2939, 0.6408], ["O", "2i", -0.1075, 0.7036, 0.7744], ["O", "2i", 0.1736, 0.5161, 0.8345], ["O", "2i", 0.2658, 0.6976, 0.3536], ["O", "2i", 0.2116, 0.6646, 0.6448], ["O", "2i", 0.3993, 0.8399, 0.8903]], "relaxed_in": "r²SCAN", "starting_structure": "a guess, made by putting other elements into another crystal's structure, and relaxing or resizing it with learned potentials"}, "values": {"infrared_active_lines": 30, "strongest_line_cm-1": 1286, "its_intensity_km_per_mol": 1067, "total_intensity_km_per_mol": 5223, "highest_polar_longitudinal_frequency_cm-1": 1348, "lines": [{"frequency_cm-1": 29, "symmetry": "Ag", "relative_intensity": null, "raman_active": true, "kinetic_energy": "O 69%, S 31%"}, {"frequency_cm-1": 32, "symmetry": "Au", "relative_intensity": 1, "raman_active": false, "kinetic_energy": "O 71%, Ba 22%", "motion": "turns S₂O₇ groups"}, {"frequency_cm-1": 49, "symmetry": "Au", "relative_intensity": 0, "raman_active": false, "kinetic_energy": "Ba 55%, O 34%"}, {"frequency_cm-1": 53, "symmetry": "Ag", "relative_intensity": null, "raman_active": true, "kinetic_energy": "O 91%", "motion": "turns S₂O₇ groups"}, {"frequency_cm-1": 55, "symmetry": "Au", "relative_intensity": 0, "raman_active": false, "kinetic_energy": "O 64%, Ba 20%, S 16%", "motion": "turns S₂O₇ groups"}, {"frequency_cm-1": 72, "symmetry": "Ag", "relative_intensity": null, "raman_active": true, "kinetic_energy": "O 66%, S 34%", "motion": "shifts S₂O₇ groups"}, {"frequency_cm-1": 77, "symmetry": "Au", "relative_intensity": 2, "raman_active": false, "kinetic_energy": "O 67%, Ba 27%"}, {"frequency_cm-1": 80, "symmetry": "Ag", "relative_intensity": null, "raman_active": true, "kinetic_energy": "O 83%, S 17%", "motion": "turns S₂O₇ groups"}, {"frequency_cm-1": 88, "symmetry": "Au", "relative_intensity": 3, "raman_active": false, "kinetic_energy": "Ba 64%, O 30%"}, {"frequency_cm-1": 99, "symmetry": "Au", "relative_intensity": 3, "raman_active": false, "kinetic_energy": "Ba 51%, O 39%"}, {"frequency_cm-1": 101, "symmetry": "Au", "relative_intensity": 3, "raman_active": false, "kinetic_energy": "O 47%, Ba 44%"}, {"frequency_cm-1": 102, "symmetry": "Ag", "relative_intensity": null, "raman_active": true, "kinetic_energy": "O 82%, S 18%"}, {"frequency_cm-1": 123, "symmetry": "Au", "relative_intensity": 3, "raman_active": false, "kinetic_energy": "Ba 63%, O 32%"}, {"frequency_cm-1": 123, "symmetry": "Ag", "relative_intensity": null, "raman_active": true, "kinetic_energy": "O 80%, S 20%"}, {"frequency_cm-1": 134, "symmetry": "Au", "relative_intensity": 3, "raman_active": false, "kinetic_energy": "Ba 63%, O 32%"}, {"frequency_cm-1": 137, "symmetry": "Ag", "relative_intensity": null, "raman_active": true, "kinetic_energy": "O 83%, S 17%"}, {"frequency_cm-1": 140, "symmetry": "Au", "relative_intensity": 6, "raman_active": false, "kinetic_energy": "O 70%, Ba 24%"}, {"frequency_cm-1": 154, "symmetry": "Ag", "relative_intensity": null, "raman_active": true, "kinetic_energy": "O 91%", "motion": "bends S₂O₇ groups"}, {"frequency_cm-1": 161, "symmetry": "Au", "relative_intensity": 6, "raman_active": false, "kinetic_energy": "O 57%, Ba 31%"}, {"frequency_cm-1": 198, "symmetry": "Au", "relative_intensity": 5, "raman_active": false, "kinetic_energy": "O 87%", "motion": "bends S₂O₇ groups"}, {"frequency_cm-1": 213, "symmetry": "Ag", "relative_intensity": null, "raman_active": true, "kinetic_energy": "O 91%", "motion": "bends S₂O₇ groups"}, {"frequency_cm-1": 307, "symmetry": "Au", "relative_intensity": 2, "raman_active": false, "kinetic_energy": "O 88%", "motion": "bends S₂O₇ groups"}, {"frequency_cm-1": 309, "symmetry": "Ag", "relative_intensity": null, "raman_active": true, "kinetic_energy": "O 92%", "motion": "bends S₂O₇ groups"}, {"frequency_cm-1": 309, "symmetry": "Au", "relative_intensity": 3, "raman_active": false, "kinetic_energy": "O 86%", "motion": "bends S₂O₇ groups"}, {"frequency_cm-1": 313, "symmetry": "Ag", "relative_intensity": null, "raman_active": true, "kinetic_energy": "O 85%, S 15%", "motion": "bends S₂O₇ groups"}, {"frequency_cm-1": 323, "symmetry": "Au", "relative_intensity": 0, "raman_active": false, "kinetic_energy": "O 86%", "motion": "bends S₂O₇ groups"}, {"frequency_cm-1": 323, "symmetry": "Ag", "relative_intensity": null, "raman_active": true, "kinetic_energy": "O 83%, S 17%", "motion": "bends S₂O₇ groups"}, {"frequency_cm-1": 434, "symmetry": "Au", "relative_intensity": 0, "raman_active": false, "kinetic_energy": "O 99%", "motion": "bends S₂O₇ groups"}, {"frequency_cm-1": 435, "symmetry": "Ag", "relative_intensity": null, "raman_active": true, "kinetic_energy": "O 99%", "motion": "bends S₂O₇ groups"}, {"frequency_cm-1": 513, "symmetry": "Au", "relative_intensity": 3, "raman_active": false, "kinetic_energy": "O 92%", "motion": "bends S₂O₇ groups"}, {"frequency_cm-1": 516, "symmetry": "Ag", "relative_intensity": null, "raman_active": true, "kinetic_energy": "O 93%", "motion": "bends S₂O₇ groups"}, {"frequency_cm-1": 546, "symmetry": "Ag", "relative_intensity": null, "raman_active": true, "kinetic_energy": "O 74%, S 26%", "motion": "bends S₂O₇ groups"}, {"frequency_cm-1": 546, "symmetry": "Au", "relative_intensity": 0, "raman_active": false, "kinetic_energy": "O 79%, S 21%", "motion": "bends S₂O₇ groups"}, {"frequency_cm-1": 551, "symmetry": "Ag", "relative_intensity": null, "raman_active": true, "kinetic_energy": "O 66%, S 34%", "motion": "bends S₂O₇ groups"}, {"frequency_cm-1": 556, "symmetry": "Au", "relative_intensity": 23, "raman_active": false, "kinetic_energy": "O 65%, S 34%", "motion": "bends S₂O₇ groups"}, {"frequency_cm-1": 564, "symmetry": "Au", "relative_intensity": 29, "raman_active": false, "kinetic_energy": "O 66%, S 34%", "motion": "bends S₂O₇ groups"}, {"frequency_cm-1": 566, "symmetry": "Ag", "relative_intensity": null, "raman_active": true, "kinetic_energy": "O 70%, S 30%", "motion": "bends S₂O₇ groups"}, {"frequency_cm-1": 580, "symmetry": "Au", "relative_intensity": 10, "raman_active": false, "kinetic_energy": "O 79%, S 21%", "motion": "bends S₂O₇ groups"}, {"frequency_cm-1": 582, "symmetry": "Ag", "relative_intensity": null, "raman_active": true, "kinetic_energy": "O 79%, S 21%", "motion": "bends S₂O₇ groups"}, {"frequency_cm-1": 652, "symmetry": "Au", "relative_intensity": 1, "raman_active": false, "kinetic_energy": "O 71%, S 29%", "motion": "bends S₂O₇ groups"}, {"frequency_cm-1": 655, "symmetry": "Ag", "relative_intensity": null, "raman_active": true, "kinetic_energy": "O 72%, S 28%", "motion": "bends S₂O₇ groups"}, {"frequency_cm-1": 699, "symmetry": "Au", "relative_intensity": 33, "raman_active": false, "kinetic_energy": "O 79%, S 21%", "motion": "stretches S–O"}, {"frequency_cm-1": 702, "symmetry": "Ag", "relative_intensity": null, "raman_active": true, "kinetic_energy": "O 83%, S 17%", "motion": "stretches S–O"}, {"frequency_cm-1": 786, "symmetry": "Au", "relative_intensity": 37, "raman_active": false, "kinetic_energy": "O 70%, S 30%", "motion": "stretches S–O"}, {"frequency_cm-1": 791, "symmetry": "Ag", "relative_intensity": null, "raman_active": true, "kinetic_energy": "O 69%, S 31%", "motion": "stretches S–O"}, {"frequency_cm-1": 1041, "symmetry": "Au", "relative_intensity": 19, "raman_active": false, "kinetic_energy": "O 93%", "motion": "stretches S–O symmetrically"}, {"frequency_cm-1": 1044, "symmetry": "Ag", "relative_intensity": null, "raman_active": true, "kinetic_energy": "O 93%", "motion": "stretches S–O symmetrically"}, {"frequency_cm-1": 1109, "symmetry": "Au", "relative_intensity": 3, "raman_active": false, "kinetic_energy": "O 86%", "motion": "stretches S–O symmetrically"}, {"frequency_cm-1": 1114, "symmetry": "Ag", "relative_intensity": null, "raman_active": true, "kinetic_energy": "O 85%", "motion": "stretches S–O symmetrically"}, {"frequency_cm-1": 1186, "symmetry": "Au", "relative_intensity": 58, "raman_active": false, "kinetic_energy": "O 57%, S 43%", "motion": "stretches S–O antisymmetrically"}, {"frequency_cm-1": 1197, "symmetry": "Ag", "relative_intensity": null, "raman_active": true, "kinetic_energy": "O 57%, S 43%", "motion": "stretches S–O antisymmetrically"}, {"frequency_cm-1": 1255, "symmetry": "Au", "relative_intensity": 64, "raman_active": false, "kinetic_energy": "O 54%, S 45%", "motion": "stretches S–O antisymmetrically"}, {"frequency_cm-1": 1260, "symmetry": "Ag", "relative_intensity": null, "raman_active": true, "kinetic_energy": "O 56%, S 44%", "motion": "stretches S–O antisymmetrically"}, {"frequency_cm-1": 1286, "symmetry": "Au", "relative_intensity": 100, "raman_active": false, "kinetic_energy": "O 55%, S 45%", "motion": "stretches S–O antisymmetrically"}, {"frequency_cm-1": 1297, "symmetry": "Au", "relative_intensity": 69, "raman_active": false, "kinetic_energy": "O 55%, S 45%", "motion": "stretches S–O antisymmetrically"}, {"frequency_cm-1": 1301, "symmetry": "Ag", "relative_intensity": null, "raman_active": true, "kinetic_energy": "O 55%, S 45%", "motion": "stretches S–O antisymmetrically"}, {"frequency_cm-1": 1342, "symmetry": "Ag", "relative_intensity": null, "raman_active": true, "kinetic_energy": "O 54%, S 46%", "motion": "stretches S–O antisymmetrically"}]}, "ground_state": {"method": "r²SCAN", "program": "dft", "energy_above_hull_meV_per_atom": 14, "magnetic_order": "none"}, "notes_on_the_results": {"notes": ["The Born charges, as means over directions and each element's atoms, are 2.75 for Ba, 3.34 for S and −1.35 for O. A line's dipole needn't follow from the mean Born charges, since their principal values run from 1.85 to 3.10 for Ba and from −2.91 to −0.70 for O.", "The remaining notes are on the crystal's structure and ground state.", "The crystal's relaxation moved far from the starting structure."]}, "run_times": {"this_property": ["r²SCAN DFPT Γ-point phonons, permittivity and Born charges with their ground state (20 atoms, 30 k-points, further k-points of its own for the field's response): 65 s on 16 vCPUs (AMD EPYC)."]}}